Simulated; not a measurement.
{"material": "Pm-3n V₃Sb(100) on P2₁ HfZrO₄(001) [ferroelectric hafnia (100)]", "family": "metals on semiconductors and insulators", "design": {"substrate": "HfZrO4 P2_1", "film": "V3Sb", "fit": 1}, "method": "One abrupt interface between two stoichiometric slabs in vacuum, at 0 K, with the film strained to the substrate. Indices are on the axes of each space group's standard setting. Each crystal was relaxed beforehand in r²SCAN+rVV10 in VASP. The learned potential PET-MAD ranked its faces and endings, and with D3 chose the arrangement, and but for magnetic metals and some other magnets set the film's thinning and inner displacements and each slab's far face, which DFT holds as they are. r²SCAN+rVV10 in our DFT code (PAW, 480 eV, dipole correction) relaxed up to 6 Å on each side of the interface, and the same atoms of each slab alone, for up to three pairs of endings. The values are those of the pair with the highest work of separation less the cost of its two cuts, which is the potential's less what the bare slabs gain in DFT. Band edges are those of the unstrained bulk crystals in HSE06, plus any spin–orbit shift from r²SCAN in VASP, lined up by the atoms' potentials in each slab's middle, and followed to the interface along any field there.", "check_against_measurements": {"summary": "The barriers were compared with published measurements on 249 pairs, whatever face was measured and with a pair's two barriers related by its measured gap, and were 0.45 eV off for electrons and 0.53 for holes (root mean square), with the largest misses on wide gaps. Their differences between two substrates under one metal beat predicting none, though for electrons only narrowly without the gaps of over 5 eV, but those between two metals on one substrate didn't: they were 0.44 eV off against 0.38, though 70% of those measured at 0.2 eV or more had the right sign. The works were compared with those of 62 pairs, mostly from liquid drops on ceramics or glass and then raised by 28% (the median by which the solid metals' calculated surface energies exceed their liquids' measured surface tensions), and were 0.76 J/m² too high on average, most of all on nitrides, SiC and diamond, and their differences were worse than predicting none (1.04 against 0.54 J/m²). The dipole is unchecked. Where two metals' barriers were calculated to differ by 0.65 eV or more, the measured difference was typically a third of that, so a ranking of metals is the calculation's, and may not hold in real contacts. The 25 electron barriers that were calculated at 0.6 eV or less, with 1.5 eV or more for holes, were 0.5 eV too low on average. About a fifth of the library was added after this comparison: most of its magnets, ordered alloys and semimetals, every crystal of over 24 atoms, and those with Pr, Nd or a noble gas. Eleven electron barriers with those metals, seven of them Cr's, were then 0.77 eV off, or 0.43 without Cr on BN, which was 2.2 eV too low. Three more were stopped unfinished.", "properties": {"electron barrier": {"bar": "missed, with an error in a change of substrate of 0.63 eV, against a bar of 0.40 and 1.31 for predicting no change", "least_change_taken_as_resolved": "0.65 eV"}, "hole barrier": {"bar": "missed, with an error in a change of substrate of 0.80 eV, against a bar of 0.40 and 1.71 for predicting no change", "least_change_taken_as_resolved": "0.8 eV"}}, "failed": {"a barrier's change between two metals on one substrate": "an error of 0.44 eV, against a bar of 0.40 and 0.38 for predicting no change", "work of separation": "an error in a change of 1.04 J/m², against a bar of 0.45 and 0.54 for predicting no change"}}, "known_limit": "Against measurements of liquid metals on crystals with a gap, this method's works of separation did worse than predicting no change. They are those of ideal, clean faces, and can be many times the measured ones, above all on diamond, SiC and nitrides.", "warnings": ["Under this face, HfZrO₄'s ordered cell has planes with unlike shares of Hf and Zr, where a random alloy's are alike. So its bare levels and the values belong to this ordering and ending, and needn't be the alloy's.", "HfZrO₄ is a small ordered cell, which stands for a crystal whose mixed atoms are usually disordered. Its gap and band edges may differ from a random one's by a few tenths of an eV.", "Nothing tests how far the two crystals would react in time, or whether this interface could be grown. Other faces, endings or oxygen contents can give very different values."], "caution": "Some of these results are doubtful; see the notes after them.", "substrate": {"formula": "HfZrO4", "space_group": "P2_1", "lattice_lengths_A": [5.039, 5.06, 5.247], "face": "(001)", "cells_in_the_ending": 1, "outer_planes_before_relaxing": "O, O at 0.5 Å, Zr at 1.1 Å, Zr at 1.4 Å (the cut goes through a plane of O₂, and leaves it partly filled, with O)", "on_the_relaxed_bare_face": "each element's outermost atom lies at a depth of 0.0 Å for O, 1.0 Å for Zr and 3.5 Å for Hf", "hse06_gap_eV": 5.72, "r2scan_rvv10_gap_without_spin_orbit_coupling_eV": 4.6, "spin_orbit_coupling_included": true, "bare_ionisation_energy_eV": 8.58, "bare_electron_affinity_eV": 2.86}, "film": {"formula": "V3Sb", "space_group": "Pm-3n", "lattice_lengths_A": [4.899, 4.899, 4.899], "face": "(100)", "cells_in_the_ending": 1, "outer_planes_before_relaxing": "V, V₂Sb at 1.2 Å, V at 2.4 Å", "on_the_relaxed_bare_face": "each element's outermost atom lies at a depth of 0.0 Å for V and 0.9 Å for Sb", "note": "The lattice lengths are the unstrained crystal's, and the bare levels the strained film's.", "bare_work_function_eV": 3.65}, "fit": "1 cell of V₃Sb(100) on 1 of HfZrO₄(001), with [001] along [100], in 25.5 Å² and 68 atoms; the film is strained by +3.3% and +2.9% in the plane and −1.5% along its normal", "values": {"electron_barrier_eV": 1.68, "hole_barrier_eV": 4.04, "work_of_separation_J_per_m2": 2.47, "shortest_distance_across_A": 1.91, "interface_dipole_eV": -0.89}, "standard_errors": {"work_of_separation_J_per_m2": 0.02, "electron_barrier_eV": 0.07, "hole_barrier_eV": 0.07, "interface_dipole_eV": 0.01, "shortest_distance_across_A": 0.01}, "definitions": {"electron_barrier_eV": "The substrate's conduction edge less the Fermi level.", "hole_barrier_eV": "The Fermi level less the substrate's valence edge.", "work_of_separation_J_per_m2": "The energy to part the interface into two relaxed slabs, with the film still strained.", "shortest_distance_across_A": "The shortest distance between an atom of the substrate and one of the film.", "interface_dipole_eV": "How far joining raises the film's levels against the substrate's, from where a common vacuum level puts them.", "standard_errors": "Rough allowances for tied endings, a field in a slab, charge in r²SCAN's bands or a semimetal's gap on the k-mesh. They aren't statistical, and leave out the method's own error."}, "search": ["the learned potential PET-MAD, with D3's dispersion, relaxed 32 placings of 4 pairs of endings, and has a work of separation of 2.62 J/m² for this one", "HfZrO₄ ends, before relaxing and in one cell of its face, in O, O at 0.5 Å, Zr at 1.1 Å, Zr at 1.4 Å (the cut goes through a plane of O₂, and leaves it partly filled, with O)", "V₃Sb ends, before relaxing and in one cell of its face, in V, V₂Sb at 1.2 Å, V at 2.4 Å", "HfZrO₄'s indices are on its ordered cell's axes, and its (001) is the (100) face of its parent ferroelectric hafnia"], "other_endings": ["in the same DFT with HfZrO₄ ending in O, O at 0.5 Å, Hf at 1.0 Å, Hf at 1.4 Å (the cut goes through a plane of O₂, and leaves it partly filled, with O), which ranks 0.05 J/m² behind: electron barrier 1.54 eV, hole barrier 4.18 eV, dipole −0.91 eV and work of separation 2.43 J/m², with a bare ionisation energy of 8.74 eV for HfZrO₄ and V–O nearest across (its joined cell's furthest atom, of V, moved 0.64 Å)", "in the same DFT with V₃Sb ending in V₂Sb, V at 1.2 Å, V₂Sb at 2.4 Å, which ranks 0.67 J/m² behind: electron barrier 1.74 eV, hole barrier 3.98 eV, dipole −0.57 eV and work of separation 1.82 J/m², with a bare work function of 4.03 eV for V₃Sb and V–O nearest across (its joined cell's furthest atom, of O, moved 0.65 Å)", "another pair of endings ties with the first, in this ranking or in the potential's alone, so its values could have come first"], "bonding": "shortest distance across 1.91 Å (V–O, the film's atom first); contacts within 1.17 times their covalent radii and 0.7 Å of both atoms' shortest: V–O 11.8 per nm² at 1.91–2.06 Å, Sb–Zr 3.9 per nm² at 3.21 Å, V–Zr 7.8 per nm² at 3.69–3.80 Å", "structure": {"cell_A": [[5.039, 0.0, 0.0], [0.0, 5.06, 0.0], [0.0, 0.0, 46.08]], "symbols": "O O Hf Hf O O O O Zr Zr O O O O Hf Hf O O O O Zr Zr O O O O Hf Hf O O O O Zr Zr O O O O Hf Hf O O O O Zr Zr O O V V Sb V V V Sb V V V Sb V V V Sb V V V Sb V", "substrate_atoms": 48, "positions_from_the_learned_potential_A": [[0.01, 1.22, 6.79], [2.49, 3.9, 6.98], [1.21, 2.5, 7.72], [3.81, 0.03, 7.9], [2.71, 1.57, 8.58], [0.1, 3.77, 8.82], [0.1, 1.25, 9.37], [2.78, 4.21, 9.71], [3.83, 2.51, 10.33], [1.19, 0.0, 10.62], [2.17, 1.77, 11.21], [4.86, 3.79, 11.64], [4.84, 1.26, 11.95], [2.17, 4.34, 12.42], [1.16, 2.52, 12.95], [3.87, 5.05, 13.28], [2.86, 1.8, 13.8], [0.2, 3.78, 14.33], [0.19, 1.25, 14.5], [2.89, 4.36, 15.04], [3.86, 2.51, 15.57], [1.18, 5.04, 15.9], [2.14, 1.83, 16.43], [4.84, 3.78, 16.98], [4.83, 1.25, 17.15], [2.17, 4.34, 17.67], [1.16, 2.52, 18.19], [3.87, 5.05, 18.53], [2.86, 1.8, 19.05], [0.2, 3.78, 19.58], [0.19, 1.25, 19.75], [2.9, 4.36, 20.29], [3.86, 2.51, 20.82], [1.18, 5.04, 21.15], [2.14, 1.83, 21.68], [4.86, 3.79, 22.23], [4.84, 1.25, 22.43], [2.19, 4.33, 22.97], [1.18, 2.52, 23.43], [3.87, 5.06, 23.77], [2.86, 1.79, 24.3], [0.18, 3.78, 24.81], [0.16, 1.24, 25.07], [2.92, 4.34, 25.67], [3.88, 2.54, 26.1], [1.17, 5.04, 26.36], [2.16, 1.76, 26.8], [0.07, 3.65, 27.44], [4.54, 1.12, 38.86], [4.53, 3.86, 38.87], [2.02, 5.02, 39.29], [2.03, 2.49, 37.95], [0.76, 5.02, 36.73], [3.3, 5.02, 36.74], [4.55, 2.49, 36.62], [2.03, 2.49, 35.5], [4.55, 1.2, 34.28], [4.55, 3.79, 34.28], [2.03, 5.02, 34.28], [2.05, 2.49, 33.08], [0.77, 5.04, 31.84], [3.34, 5.04, 31.89], [4.57, 2.52, 31.9], [2.05, 2.45, 30.66], [4.7, 1.22, 29.58], [4.6, 3.67, 29.4], [2.16, 4.97, 29.43], [1.38, 2.43, 28.37]], "relaxed_positions_A": [[0.01, 1.22, 6.79], [2.49, 3.9, 6.98], [1.21, 2.5, 7.72], [3.81, 0.03, 7.9], [2.71, 1.57, 8.58], [0.1, 3.77, 8.82], [0.1, 1.25, 9.37], [2.78, 4.21, 9.71], [3.83, 2.51, 10.33], [1.19, 0.0, 10.62], [2.17, 1.77, 11.21], [4.86, 3.79, 11.64], [4.84, 1.26, 11.95], [2.17, 4.34, 12.42], [1.16, 2.52, 12.95], [3.87, 5.05, 13.28], [2.86, 1.8, 13.8], [0.2, 3.78, 14.33], [0.19, 1.25, 14.5], [2.89, 4.36, 15.04], [3.86, 2.51, 15.57], [1.18, 5.04, 15.9], [2.14, 1.83, 16.43], [4.84, 3.78, 16.98], [4.83, 1.25, 17.15], [2.17, 4.34, 17.67], [1.16, 2.52, 18.19], [3.87, 5.05, 18.53], [2.86, 1.8, 19.05], [0.2, 3.78, 19.58], [0.19, 1.25, 19.75], [2.9, 4.36, 20.29], [3.86, 2.51, 20.82], [1.18, 5.04, 21.15], [2.14, 1.83, 21.68], [4.85, 3.78, 22.21], [4.85, 1.24, 22.41], [2.17, 4.34, 22.94], [1.18, 2.52, 23.45], [3.86, 5.06, 23.78], [2.87, 1.81, 24.27], [0.21, 3.79, 24.8], [0.15, 1.25, 25.06], [2.94, 4.38, 25.65], [3.89, 2.56, 26.13], [1.18, 5.07, 26.35], [2.16, 1.78, 26.74], [0.03, 3.73, 27.45], [4.43, 1.11, 38.86], [4.42, 3.85, 38.87], [1.91, 5.01, 39.3], [1.92, 2.48, 37.95], [0.65, 5.02, 36.73], [3.19, 5.01, 36.74], [4.44, 2.48, 36.62], [1.92, 2.49, 35.5], [4.44, 1.19, 34.28], [4.44, 3.78, 34.28], [1.92, 5.01, 34.28], [1.91, 2.48, 33.07], [0.65, 5.03, 31.84], [3.2, 5.02, 31.89], [4.44, 2.5, 31.9], [1.91, 2.48, 30.64], [4.55, 1.27, 29.52], [4.47, 3.64, 29.42], [2.04, 4.99, 29.44], [1.29, 2.43, 28.32]], "largest_force_eV_per_A": 0.041}, "notes_on_the_results": {"warnings": ["HfZrO₄'s bare levels, and so the dipole, are those of its partly filled plane, and may be far from a real surface's. So may the line-up, where the crystals hardly bond."]}, "run_times": ["structure search with the learned potential PET-MAD and D3 (68 atoms): 161 s on 16 vCPUs (Intel Xeon).", "r²SCAN+rVV10 potentials and edges of a bulk crystal in our DFT code (12 atoms): 9 s on 16 vCPUs (AMD EPYC).", "HSE06 band edges of a bulk crystal in our DFT code (12 atoms): 15 s on 16 vCPUs (Intel Xeon).", "r²SCAN+rVV10 relaxation of a slab in our DFT code, 7 runs (20 to 68 atoms): 37 to 381 s each on 16 vCPUs (AMD EPYC, Intel Xeon).", "r²SCAN+rVV10 single point of a slab in our DFT code, 7 runs (20 to 68 atoms): 14 to 116 s each on 16 vCPUs (AMD EPYC)."]}